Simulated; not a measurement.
{"formula": "Ta7Nb9", "space_group": "Pm-3m", "property": "plasma frequency and Fermi velocity", "method": {"name": "r²SCAN", "program": "The DFT code and BoltzTraP2 26.3.1", "known_error": "In our tests on 28 metals, its plasma frequencies missed the measured ones by 13% in the median and were mostly too high, most of all in the magnets Fe and FeSn, at 1.7 and 2.6 times the measured."}, "notes": ["BoltzTraP2 interpolated the bands from 1240 irreducible k-points. The sums over the Fermi surface are at 300 K, without spin–orbit coupling. The plasma frequency is Drude's, unscreened. All electrons are taken to have one mean free path λ, which isn't calculated. Correlations that make electrons heavier are left out."], "structure": {"cell": {"a": 6.611}, "sites": [["Ta", "1a", 0, 0, 0], ["Ta", "3c", 0, 0.5, 0.5], ["Ta", "3d", 0.5, 0, 0], ["Nb", "1b", 0.5, 0.5, 0.5], ["Nb", "8g", 0.2503, 0.2503, 0.2503]], "relaxed_in": "r²SCAN", "starting_structure": "a guess, made by putting other elements into another crystal's structure, and relaxing or resizing it with learned potentials"}, "values": {"plasma_frequency_eV": 7.98, "rms_fermi_velocity_1e5_m_per_s": 5.74, "resistivity_times_mean_free_path_1e-16_ohm_m2": 4.72}, "ground_state": {"method": "r²SCAN", "program": "dft", "energy_above_hull_meV_per_atom": 11, "magnetic_order": "none"}, "notes_on_the_results": {"notes": ["On their own k-mesh, these sums have 1.33 states per eV and atom at the Fermi level."]}, "run_times": {"this_property": ["r²SCAN single point with band energies (16 atoms, 256 k-points, bands at 19 k-points): 17 s on 4 vCPUs (AMD EPYC).", "r²SCAN single point with band energies, 11 runs (16 atoms, 256 k-points): from 8 s (bands at 40 k-points) to 56 s (bands at 320 k-points) on 16 vCPUs (AMD EPYC), summing to 6.0 min.", "BoltzTraP2, band interpolation and Boltzmann transport, 6 runs (16 atoms, 18 bands): from 7 s (40 irreducible k-points) to 41 s (1,240 irreducible k-points) on 4 vCPUs (AMD EPYC), summing to 88 s.", "Together these used 1.7 vCPU-hours."]}}